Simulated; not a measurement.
{"material": "P4₂/nmc ZrO₂(101) on P6₃/m Ba₄Ta₂O₉(0001)", "family": "junctions of semiconductors and insulators", "design": {"substrate": "Ba4Ta2O9", "film": "ZrO2 P4_2/nmc", "fit": 1}, "method": "One abrupt interface between two stoichiometric slabs in vacuum, at 0 K, with the film strained to the substrate. Indices are on the axes of each space group's standard setting. Each crystal was relaxed beforehand in r²SCAN+rVV10 in VASP. The learned potential PET-MAD ranked its faces and endings, and with D3 chose the arrangement, and but for magnetic metals and some other magnets set the film's thinning and inner displacements and each slab's far face, which DFT holds as they are. r²SCAN+rVV10 in our DFT code (PAW, 480 eV, dipole correction) relaxed up to 6 Å on each side of the interface, and the same atoms of each slab alone, for up to three pairs of endings. The values are those of the pair with the highest work of separation less the cost of its two cuts, which is the potential's less what the bare slabs gain in DFT. Band edges are those of the unstrained bulk crystals in HSE06, plus any spin–orbit shift from r²SCAN in VASP, lined up by the atoms' potentials in each slab's middle, and followed to the interface along any field there.", "check_against_measurements": {"summary": "The valence offsets were compared with published measurements on 103 pairs, whatever face was measured, and the conduction offsets on 40, many of them derived from measured gaps. They were 0.91 and 0.93 eV off (root mean square). Half of the valence offsets were within 0.38 eV, but 19 missed by over 1 eV, and the worst by 3.9 eV. Sorted afterwards, those with a face that is said to be made neutral by a partly filled plane, or with a warning of a field, did no better than predicting no change, and those with a gap of over 6 eV were about 1.2 eV off. The work and the dipole are unchecked. About a fifth of the library was added after this comparison: most of its magnets, ordered alloys and semimetals, every crystal of over 24 atoms, and those with Pr, Nd or a noble gas.", "properties": {"valence offset": {"bar": "missed, with a mean error in a change of 0.92 eV, against a bar of 0.35 and 1.76 for predicting no change", "least_change_taken_as_resolved": "0.95 eV"}, "conduction offset": {"bar": "missed, with a mean error in a change of 0.70 eV, against a bar of 0.35 and 1.42 for predicting no change", "least_change_taken_as_resolved": "0.95 eV"}}}, "warnings": ["Only those faces of Ba₄Ta₂O₉ that have small cells were tried, so it may have one of lower energy.", "Nothing tests how far the two crystals would react in time, or whether this interface could be grown. Other faces, endings or oxygen contents can give very different values."], "caution": "Some of these results are doubtful; see the notes after them.", "substrate": {"formula": "Ba4Ta2O9", "space_group": "P6_3/m", "lattice_lengths_A": [6.069, 6.069, 16.417], "face": "(0001)", "cells_in_the_ending": 2, "outer_planes_before_relaxing": "Ba, O₆ at 1.8 Å, Ba₂ at 2.2 Å, Ta₂ at 2.6 Å", "on_the_relaxed_bare_face": "each element's outermost atom lies at a depth of 0.0 Å for Ba, 1.3 Å for O and 2.3 Å for Ta", "hse06_gap_eV": 5.6, "r2scan_rvv10_gap_without_spin_orbit_coupling_eV": 4.56, "spin_orbit_coupling_included": true, "bare_ionisation_energy_eV": 4.29, "bare_electron_affinity_eV": -1.31}, "film": {"formula": "ZrO2", "space_group": "P4_2/nmc", "lattice_lengths_A": [3.596, 3.596, 5.201], "face": "(101)", "cells_in_the_ending": 1, "outer_planes_before_relaxing": "O₂, Zr₂ at 0.9 Å, O₂ at 1.6 Å, O₂ at 3.1 Å", "on_the_relaxed_bare_face": "each element's outermost atom lies at a depth of 0.0 Å for O and 0.7 Å for Zr", "note": "The lattice lengths are the unstrained crystal's, and the bare levels the strained film's.", "hse06_gap_eV": 5.69, "r2scan_rvv10_gap_without_spin_orbit_coupling_eV": 4.58, "spin_orbit_coupling_included": true, "bare_ionisation_energy_eV": 8.27, "bare_electron_affinity_eV": 2.58}, "fit": "3 cells of ZrO₂(101) on 2 of Ba₄Ta₂O₉(0001), with [10-1] along [11-20], in 63.8 Å² and 216 atoms; the film is strained by −2.5% and −4.0% in the plane and +6.3% along its normal", "values": {"valence_offset_eV": -3.87, "conduction_offset_eV": -3.78, "work_of_separation_J_per_m2": 0.34, "shortest_distance_across_A": 2.96, "interface_dipole_eV": 0.11, "alignment": "staggered (type II), with the lower conduction edge in ZrO₂ and the higher valence edge in Ba₄Ta₂O₉"}, "standard_errors": {}, "definitions": {"valence_offset_eV": "The film's valence edge less the substrate's.", "conduction_offset_eV": "The film's conduction edge less the substrate's.", "work_of_separation_J_per_m2": "The energy to part the interface into two relaxed slabs, with the film still strained.", "shortest_distance_across_A": "The shortest distance between an atom of the substrate and one of the film.", "interface_dipole_eV": "How far joining raises the film's levels against the substrate's, from where a common vacuum level puts them."}, "search": ["the learned potential PET-MAD, with D3's dispersion, relaxed 32 placings, and has a work of separation of 0.60 J/m² for this one", "Ba₄Ta₂O₉(0001) is made neutral by a partly filled outer plane, and ends, before relaxing and in 2 cells of its face, in Ba, O₆ at 1.8 Å, Ba₂ at 2.2 Å, Ta₂ at 2.6 Å", "ZrO₂ ends, before relaxing and in one cell of its face, in O₂, Zr₂ at 0.9 Å, O₂ at 1.6 Å, O₂ at 3.1 Å"], "other_endings": [], "bonding": "shortest distance across 2.96 Å (O–Ba, the film's atom first); contacts within 1.17 times their covalent radii and 0.7 Å of both atoms' shortest: O–Ba 4.7 per nm² at 2.96–3.08 Å", "structure": {"cell_A": [[6.069, 0.0, 0.0], [0.0, 10.513, 0.0], [0.0, 0.0, 60.48]], "symbols": "Ba O O O O O O Ba Ba Ta Ta Ba O O O Ba O O O Ta Ta Ba Ba O O O O O O Ba Ba O O O O O O Ba Ba Ta Ta Ba O O O Ba O O O Ta Ta Ba Ba O O O O O O Ba Ba O O O O O O Ba Ba Ta Ta Ba O O O Ba O O O Ta Ta Ba Ba O O O O O O Ba O O Zr Zr O O O O Zr Zr O O O O Zr Zr O O O O Zr Zr O O O O Zr Zr O O O O Zr Zr O O O O Zr Zr O O O O Zr Zr O O O O Zr Zr O O O O Zr Zr O O O O Zr Zr O O O O Zr Zr O O O O Zr Zr O O O O Zr Zr O O O O Zr Zr O O O O Zr Zr O O O O Zr Zr O O O O Zr Zr O O O O Zr Zr O O O O Zr Zr O O O O Zr Zr O O", "substrate_atoms": 90, "positions_from_the_learned_potential_A": [[0.04, 10.47, 6.72], [4.8, 9.13, 8.2], [2.01, 10.03, 8.04], [2.61, 7.18, 8.23], [1.55, 4.03, 8.26], [4.76, 4.54, 8.29], [5.71, 1.76, 8.21], [3.03, 1.91, 8.68], [0.04, 6.81, 8.55], [3.09, 8.76, 9.04], [6.05, 3.47, 9.06], [6.07, 0.0, 10.64], [1.6, 8.31, 10.51], [3.35, 10.29, 10.54], [4.21, 7.77, 10.54], [3.04, 5.26, 10.38], [4.61, 2.93, 10.58], [0.26, 5.0, 10.54], [1.18, 2.47, 10.57], [3.03, 8.76, 12.03], [-0.0, 3.5, 12.03], [3.03, 1.75, 12.48], [-0.0, 7.01, 12.48], [2.62, 7.12, 12.88], [4.66, 9.22, 12.88], [1.82, 9.94, 12.88], [5.65, 1.86, 12.88], [1.63, 3.97, 12.88], [4.85, 4.69, 12.88], [0.0, 0.0, 14.65], [3.03, 5.26, 14.65], [3.45, 3.39, 16.43], [1.4, 1.29, 16.43], [4.25, 0.57, 16.43], [0.42, 8.65, 16.43], [4.44, 6.55, 16.43], [1.21, 5.83, 16.43], [3.03, 8.76, 16.82], [-0.0, 3.5, 16.82], [3.03, 1.75, 17.27], [-0.0, 7.01, 17.27], [0.0, 0.0, 18.76], [4.49, 2.26, 18.76], [2.74, 0.23, 18.76], [1.87, 2.76, 18.76], [3.03, 5.26, 18.76], [1.46, 7.52, 18.76], [5.78, 5.49, 18.76], [4.9, 8.02, 18.76], [3.03, 1.75, 20.24], [-0.0, 7.01, 20.24], [3.03, 8.76, 20.69], [-0.0, 3.5, 20.69], [1.4, 1.29, 21.09], [4.25, 0.57, 21.09], [3.45, 3.39, 21.09], [4.44, 6.55, 21.09], [1.21, 5.83, 21.09], [0.42, 8.65, 21.09], [0.0, 0.0, 22.86], [3.03, 5.26, 22.86], [4.66, 9.22, 24.63], [1.82, 9.94, 24.63], [2.62, 7.12, 24.63], [1.63, 3.97, 24.63], [4.85, 4.69, 24.63], [5.65, 1.86, 24.63], [3.03, 1.75, 25.03], [-0.0, 7.01, 25.03], [3.04, 8.77, 25.49], [0.0, 3.51, 25.51], [6.07, 0.02, 27.16], [1.56, 8.22, 26.92], [3.3, 10.28, 26.94], [4.2, 7.74, 26.94], [3.04, 5.26, 26.96], [4.64, 3.03, 27.0], [0.32, 5.04, 26.94], [1.17, 2.51, 26.98], [3.0, 8.75, 28.46], [0.05, 3.53, 28.5], [3.07, 1.6, 28.99], [6.06, 7.19, 28.89], [2.63, 7.07, 29.29], [4.59, 9.3, 29.24], [1.73, 9.88, 29.2], [5.62, 1.98, 29.37], [1.74, 3.91, 29.29], [5.01, 4.83, 29.34], [3.13, 5.23, 30.9], [4.05, 1.87, 53.76], [0.78, 0.13, 53.59], [2.9, 0.13, 52.85], [5.92, 1.88, 52.83], [2.06, 1.88, 52.16], [4.76, 0.12, 51.94], [0.01, 1.88, 50.71], [2.67, 0.13, 50.46], [4.85, 0.13, 49.88], [1.85, 1.88, 49.72], [4.02, 1.88, 49.18], [0.6, 0.12, 48.87], [1.97, 1.88, 47.61], [4.57, 0.13, 47.27], [0.68, 0.12, 46.8], [3.8, 1.88, 46.53], [5.98, 1.88, 46.07], [2.5, 0.13, 45.72], [3.94, 1.88, 44.47], [0.46, 0.13, 44.13], [2.65, 0.12, 43.66], [5.76, 1.88, 43.39], [1.87, 1.88, 42.92], [4.46, 0.13, 42.58], [5.9, 1.88, 41.32], [2.42, 0.13, 40.98], [4.61, 0.12, 40.51], [1.65, 1.88, 40.24], [3.83, 1.88, 39.78], [0.36, 0.13, 39.43], [1.79, 1.83, 38.18], [4.37, 0.05, 37.81], [0.49, 0.16, 37.36], [3.59, 1.87, 37.13], [5.69, 1.9, 36.85], [2.34, 0.12, 36.25], [3.73, 1.92, 35.0], [0.26, 0.36, 34.86], [2.47, 0.18, 34.17], [5.41, 1.96, 33.71], [1.58, 1.87, 33.26], [4.39, 0.12, 33.18], [4.05, 5.38, 53.76], [0.78, 3.63, 53.59], [2.9, 3.63, 52.85], [5.92, 5.38, 52.83], [2.06, 5.38, 52.16], [4.76, 3.63, 51.94], [0.01, 5.38, 50.71], [2.67, 3.63, 50.46], [4.85, 3.63, 49.88], [1.85, 5.38, 49.72], [4.02, 5.38, 49.18], [0.6, 3.63, 48.87], [1.97, 5.38, 47.61], [4.57, 3.63, 47.27], [0.68, 3.63, 46.8], [3.8, 5.38, 46.53], [5.98, 5.38, 46.07], [2.5, 3.63, 45.72], [3.94, 5.38, 44.47], [0.46, 3.63, 44.13], [2.65, 3.63, 43.66], [5.76, 5.38, 43.39], [1.87, 5.38, 42.92], [4.46, 3.63, 42.58], [5.9, 5.38, 41.32], [2.42, 3.63, 40.98], [4.61, 3.63, 40.51], [1.65, 5.38, 40.24], [3.83, 5.38, 39.78], [0.36, 3.63, 39.43], [1.71, 5.41, 38.15], [4.33, 3.69, 37.83], [0.44, 3.65, 37.37], [3.51, 5.39, 37.14], [5.76, 5.42, 36.45], [2.24, 3.54, 36.33], [3.55, 5.27, 35.1], [0.19, 3.51, 34.76], [2.35, 3.58, 34.26], [5.4, 5.39, 34.16], [1.5, 5.29, 33.37], [4.27, 3.63, 33.07], [4.05, 8.88, 53.76], [0.78, 7.13, 53.59], [2.9, 7.14, 52.85], [5.92, 8.88, 52.83], [2.06, 8.89, 52.16], [4.76, 7.13, 51.94], [0.01, 8.88, 50.71], [2.67, 7.13, 50.46], [4.85, 7.13, 49.88], [1.85, 8.89, 49.72], [4.02, 8.89, 49.18], [0.6, 7.13, 48.87], [1.97, 8.88, 47.61], [4.57, 7.14, 47.27], [0.68, 7.13, 46.8], [3.8, 8.89, 46.53], [5.98, 8.88, 46.07], [2.5, 7.14, 45.72], [3.94, 8.88, 44.47], [0.46, 7.14, 44.13], [2.65, 7.13, 43.66], [5.76, 8.89, 43.39], [1.87, 8.88, 42.92], [4.46, 7.14, 42.58], [5.9, 8.88, 41.32], [2.42, 7.14, 40.98], [4.61, 7.13, 40.51], [1.65, 8.89, 40.24], [3.83, 8.88, 39.78], [0.36, 7.14, 39.43], [1.74, 8.88, 38.14], [4.38, 7.15, 37.78], [0.45, 7.15, 37.37], [3.53, 8.89, 37.06], [5.79, 8.9, 36.44], [2.23, 7.13, 36.25], [3.65, 8.81, 34.96], [0.2, 7.18, 34.52], [2.39, 7.12, 34.16], [5.59, 9.13, 34.25], [1.54, 9.01, 33.44], [4.07, 6.71, 33.08]], "relaxed_positions_A": [[0.04, 10.47, 6.72], [4.8, 9.13, 8.2], [2.01, 10.03, 8.04], [2.61, 7.18, 8.23], [1.55, 4.03, 8.26], [4.76, 4.54, 8.29], [5.71, 1.76, 8.21], [3.03, 1.91, 8.68], [0.04, 6.81, 8.55], [3.09, 8.76, 9.04], [6.05, 3.47, 9.06], [6.07, 0.0, 10.64], [1.6, 8.31, 10.51], [3.35, 10.29, 10.54], [4.21, 7.77, 10.54], [3.04, 5.26, 10.38], [4.61, 2.93, 10.58], [0.26, 5.0, 10.54], [1.18, 2.47, 10.57], [3.03, 8.76, 12.03], [0.0, 3.5, 12.03], [3.03, 1.75, 12.48], [0.0, 7.01, 12.48], [2.62, 7.12, 12.88], [4.66, 9.22, 12.88], [1.82, 9.94, 12.88], [5.65, 1.86, 12.88], [1.63, 3.97, 12.88], [4.85, 4.69, 12.88], [0.0, 0.0, 14.65], [3.03, 5.26, 14.65], [3.45, 3.39, 16.43], [1.4, 1.29, 16.43], [4.25, 0.57, 16.43], [0.42, 8.65, 16.43], [4.44, 6.55, 16.43], [1.21, 5.83, 16.43], [3.03, 8.76, 16.82], [0.0, 3.5, 16.82], [3.03, 1.75, 17.27], [0.0, 7.01, 17.27], [0.0, 0.0, 18.76], [4.49, 2.26, 18.76], [2.74, 0.23, 18.76], [1.87, 2.76, 18.76], [3.03, 5.26, 18.76], [1.46, 7.52, 18.76], [5.78, 5.49, 18.76], [4.9, 8.02, 18.76], [3.03, 1.75, 20.24], [0.0, 7.01, 20.24], [3.03, 8.76, 20.69], [0.0, 3.5, 20.69], [1.4, 1.29, 21.09], [4.25, 0.57, 21.09], [3.45, 3.39, 21.09], [4.44, 6.55, 21.09], [1.21, 5.83, 21.09], [0.42, 8.65, 21.09], [0.0, 0.0, 22.86], [3.03, 5.26, 22.86], [4.66, 9.22, 24.63], [1.82, 9.94, 24.63], [2.62, 7.12, 24.63], [1.63, 3.97, 24.63], [4.85, 4.69, 24.63], [5.65, 1.86, 24.63], [3.03, 1.75, 25.03], [0.0, 7.01, 25.03], [3.03, 8.76, 25.47], [0.01, 3.51, 25.5], [6.08, 0.0, 27.06], [1.57, 8.22, 26.92], [3.3, 10.28, 26.95], [4.2, 7.75, 26.95], [3.03, 5.28, 26.87], [4.64, 3.04, 27.06], [0.32, 5.04, 26.95], [1.15, 2.48, 27.0], [3.02, 8.77, 28.45], [0.05, 3.53, 28.5], [3.08, 1.58, 28.93], [6.08, 7.24, 28.82], [2.65, 7.07, 29.3], [4.57, 9.34, 29.28], [1.7, 9.85, 29.21], [5.59, 2.07, 29.52], [1.79, 3.87, 29.25], [5.14, 4.89, 29.44], [3.13, 5.21, 30.75], [4.04, 1.87, 53.68], [0.77, 0.13, 53.52], [2.89, 0.13, 52.77], [5.91, 1.88, 52.76], [2.05, 1.88, 52.09], [4.75, 0.12, 51.87], [0.0, 1.88, 50.64], [2.66, 0.13, 50.38], [4.84, 0.13, 49.8], [1.84, 1.88, 49.64], [4.02, 1.88, 49.1], [0.59, 0.12, 48.79], [1.97, 1.88, 47.54], [4.56, 0.13, 47.2], [0.67, 0.12, 46.73], [3.79, 1.88, 46.46], [5.97, 1.88, 45.99], [2.49, 0.13, 45.65], [3.93, 1.88, 44.39], [0.45, 0.13, 44.05], [2.64, 0.12, 43.58], [5.75, 1.88, 43.32], [1.86, 1.88, 42.85], [4.45, 0.13, 42.5], [5.89, 1.88, 41.25], [2.41, 0.13, 40.91], [4.6, 0.12, 40.44], [1.64, 1.88, 40.17], [3.82, 1.88, 39.7], [0.35, 0.13, 39.36], [1.78, 1.84, 38.11], [4.35, 0.06, 37.76], [0.48, 0.16, 37.27], [3.58, 1.87, 37.03], [5.68, 1.89, 36.77], [2.33, 0.12, 36.18], [3.72, 1.91, 34.93], [0.24, 0.34, 34.77], [2.47, 0.18, 34.08], [5.42, 1.96, 33.59], [1.58, 1.88, 33.21], [4.36, 0.14, 33.12], [4.04, 5.38, 53.68], [0.77, 3.63, 53.52], [2.89, 3.63, 52.77], [5.91, 5.38, 52.76], [2.05, 5.38, 52.09], [4.75, 3.63, 51.87], [0.0, 5.38, 50.64], [2.66, 3.63, 50.38], [4.84, 3.63, 49.8], [1.84, 5.38, 49.64], [4.02, 5.38, 49.1], [0.59, 3.63, 48.79], [1.97, 5.38, 47.54], [4.56, 3.63, 47.2], [0.67, 3.63, 46.73], [3.79, 5.38, 46.46], [5.97, 5.38, 45.99], [2.49, 3.64, 45.65], [3.93, 5.38, 44.39], [0.45, 3.63, 44.05], [2.64, 3.63, 43.58], [5.75, 5.38, 43.32], [1.86, 5.38, 42.85], [4.45, 3.64, 42.5], [5.89, 5.38, 41.25], [2.41, 3.63, 40.91], [4.6, 3.63, 40.44], [1.64, 5.38, 40.17], [3.82, 5.38, 39.7], [0.35, 3.64, 39.36], [1.71, 5.41, 38.09], [4.32, 3.68, 37.78], [0.44, 3.64, 37.27], [3.53, 5.39, 37.07], [5.75, 5.4, 36.42], [2.25, 3.56, 36.25], [3.57, 5.28, 35.04], [0.19, 3.5, 34.7], [2.37, 3.59, 34.18], [5.42, 5.39, 34.08], [1.49, 5.32, 33.36], [4.25, 3.62, 33.05], [4.04, 8.88, 53.68], [0.77, 7.13, 53.52], [2.89, 7.14, 52.77], [5.91, 8.88, 52.76], [2.05, 8.89, 52.09], [4.75, 7.13, 51.87], [0.0, 8.88, 50.64], [2.66, 7.13, 50.38], [4.84, 7.14, 49.8], [1.84, 8.89, 49.64], [4.02, 8.89, 49.1], [0.59, 7.13, 48.79], [1.97, 8.89, 47.54], [4.56, 7.14, 47.2], [0.67, 7.13, 46.73], [3.79, 8.89, 46.46], [5.97, 8.88, 45.99], [2.49, 7.14, 45.65], [3.93, 8.89, 44.39], [0.45, 7.14, 44.05], [2.64, 7.13, 43.58], [5.75, 8.89, 43.32], [1.86, 8.88, 42.85], [4.45, 7.14, 42.5], [5.89, 8.89, 41.25], [2.41, 7.14, 40.91], [4.6, 7.13, 40.44], [1.64, 8.89, 40.17], [3.82, 8.88, 39.7], [0.35, 7.14, 39.36], [1.73, 8.88, 38.08], [4.38, 7.15, 37.73], [0.46, 7.15, 37.26], [3.53, 8.89, 36.98], [5.77, 8.91, 36.4], [2.25, 7.14, 36.19], [3.65, 8.84, 34.91], [0.18, 7.18, 34.56], [2.41, 7.12, 34.09], [5.57, 9.11, 34.13], [1.54, 8.98, 33.39], [4.12, 6.77, 33.07]], "largest_force_eV_per_A": 0.044}, "notes_on_the_results": {"warnings": ["Ba₄Ta₂O₉'s bare levels, and so the dipole, are those of its partly filled plane, and may be far from a real surface's. So may the line-up, where the crystals hardly bond."]}, "run_times": ["structure search with the learned potential PET-MAD and D3 (216 atoms): 740 s on 16 vCPUs (AMD EPYC).", "r²SCAN+rVV10 potentials and edges of a bulk crystal in our DFT code, 2 runs (6 to 30 atoms): 4 to 9 s each on 16 vCPUs (AMD EPYC).", "HSE06 band edges of a bulk crystal in our DFT code (30 atoms): 21 s on 60 vCPUs (AMD EPYC).", "HSE06 band edges of a bulk crystal in our DFT code (6 atoms): 6 s on 16 vCPUs (AMD EPYC).", "r²SCAN+rVV10 relaxation of a slab in our DFT code, 3 runs (90 to 216 atoms): 215 to 1,286 s each on 16 vCPUs (AMD EPYC, Intel Xeon).", "r²SCAN+rVV10 single point of a slab in our DFT code, 3 runs (90 to 216 atoms): 76 to 323 s each on 16 vCPUs (AMD EPYC, Intel Xeon)."]}